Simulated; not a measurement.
{"material": "P-6m2 ZrTe(11-20) on P6₃/mmc MoSe₂(0001)", "family": "metals on semiconductors and insulators", "design": {"substrate": "MoSe2", "film": "ZrTe", "fit": 1}, "method": "One abrupt interface between two stoichiometric slabs in vacuum, at 0 K, with the film strained to the substrate. Indices are on the axes of each space group's standard setting. Each crystal was relaxed beforehand in r²SCAN+rVV10 in VASP. The learned potential PET-MAD ranked its faces and endings, and with D3 chose the arrangement, and but for magnetic metals and some other magnets set the film's thinning and inner displacements and each slab's far face, which DFT holds as they are. r²SCAN+rVV10 in our DFT code (PAW, 480 eV, dipole correction) relaxed up to 6 Å on each side of the interface, and the same atoms of each slab alone, for up to three pairs of endings. The values are those of the pair with the highest work of separation less the cost of its two cuts, which is the potential's less what the bare slabs gain in DFT. Band edges are those of the unstrained bulk crystals in HSE06, plus any spin–orbit shift from r²SCAN in VASP, lined up by the atoms' potentials in each slab's middle, and followed to the interface along any field there.", "check_against_measurements": {"summary": "The barriers were compared with published measurements on 249 pairs, whatever face was measured and with a pair's two barriers related by its measured gap, and were 0.45 eV off for electrons and 0.53 for holes (root mean square), with the largest misses on wide gaps. Their differences between two substrates under one metal beat predicting none, though for electrons only narrowly without the gaps of over 5 eV, but those between two metals on one substrate didn't: they were 0.44 eV off against 0.38, though 70% of those measured at 0.2 eV or more had the right sign. The works were compared with those of 62 pairs, mostly from liquid drops on ceramics or glass and then raised by 28% (the median by which the solid metals' calculated surface energies exceed their liquids' measured surface tensions), and were 0.76 J/m² too high on average, most of all on nitrides, SiC and diamond, and their differences were worse than predicting none (1.04 against 0.54 J/m²). The dipole is unchecked. Where two metals' barriers were calculated to differ by 0.65 eV or more, the measured difference was typically a third of that, so a ranking of metals is the calculation's, and may not hold in real contacts. The 25 electron barriers that were calculated at 0.6 eV or less, with 1.5 eV or more for holes, were 0.5 eV too low on average. About a fifth of the library was added after this comparison: most of its magnets, ordered alloys and semimetals, every crystal of over 24 atoms, and those with Pr, Nd or a noble gas. Eleven electron barriers with those metals, seven of them Cr's, were then 0.77 eV off, or 0.43 without Cr on BN, which was 2.2 eV too low. Three more were stopped unfinished.", "properties": {"electron barrier": {"bar": "missed, with an error in a change of substrate of 0.63 eV, against a bar of 0.40 and 1.31 for predicting no change", "least_change_taken_as_resolved": "0.65 eV"}, "hole barrier": {"bar": "missed, with an error in a change of substrate of 0.80 eV, against a bar of 0.40 and 1.71 for predicting no change", "least_change_taken_as_resolved": "0.8 eV"}}, "failed": {"a barrier's change between two metals on one substrate": "an error of 0.44 eV, against a bar of 0.40 and 0.38 for predicting no change", "work of separation": "an error in a change of 1.04 J/m², against a bar of 0.45 and 0.54 for predicting no change"}}, "known_limit": "Against measurements of liquid metals on crystals with a gap, this method's works of separation did worse than predicting no change. They are those of ideal, clean faces, and can be many times the measured ones, above all on diamond, SiC and nitrides.", "warnings": ["Nothing tests how far the two crystals would react in time, or whether this interface could be grown. Other faces, endings or oxygen contents can give very different values."], "substrate": {"formula": "MoSe2", "space_group": "P6_3/mmc", "lattice_lengths_A": [3.31, 3.31, 13.126], "face": "(0001)", "cells_in_the_ending": 1, "outer_planes_before_relaxing": "Se, Mo at 1.7 Å", "on_the_relaxed_bare_face": "each element's outermost atom lies at a depth of 0.0 Å for Se and 1.7 Å for Mo", "hse06_gap_eV": 1.4, "r2scan_rvv10_gap_without_spin_orbit_coupling_eV": 1.0, "spin_orbit_coupling_included": true, "bare_ionisation_energy_eV": 5.4, "bare_electron_affinity_eV": 4.0}, "film": {"formula": "ZrTe", "space_group": "P-6m2", "lattice_lengths_A": [3.785, 3.785, 3.873], "face": "(11-20)", "cells_in_the_ending": 1, "outer_planes_before_relaxing": "ZrTe, ZrTe at 1.9 Å", "on_the_relaxed_bare_face": "each element's outermost atom lies at a depth of 0.0 Å for Te and 0.9 Å for Zr", "note": "The lattice lengths are the unstrained crystal's, and the bare levels the strained film's.", "bare_work_function_eV": 3.69}, "fit": "3 cells of ZrTe(11-20) on 8 of MoSe₂(0001), with [1-100] along [11-20], in 75.9 Å² and 138 atoms; the film is strained by +1.0% and −1.3% in the plane and +0.3% along its normal", "values": {"electron_barrier_eV": 0.37, "hole_barrier_eV": 1.03, "work_of_separation_J_per_m2": 0.38, "shortest_distance_across_A": 2.8, "interface_dipole_eV": -0.67}, "standard_errors": {}, "definitions": {"electron_barrier_eV": "The substrate's conduction edge less the Fermi level.", "hole_barrier_eV": "The Fermi level less the substrate's valence edge.", "work_of_separation_J_per_m2": "The energy to part the interface into two relaxed slabs, with the film still strained.", "shortest_distance_across_A": "The shortest distance between an atom of the substrate and one of the film.", "interface_dipole_eV": "How far joining raises the film's levels against the substrate's, from where a common vacuum level puts them."}, "search": ["the learned potential PET-MAD, with D3's dispersion, relaxed 32 placings, and has a work of separation of 0.55 J/m² for this one", "MoSe₂ ends, before relaxing and in one cell of its face, in Se, Mo at 1.7 Å", "ZrTe ends, before relaxing and in one cell of its face, in ZrTe, ZrTe at 1.9 Å"], "other_endings": [], "bonding": "shortest distance across 2.80 Å (Zr–Se, the film's atom first); contacts within 1.17 times their covalent radii and 0.7 Å of both atoms' shortest: Zr–Se 7.9 per nm² at 2.80–3.37 Å", "structure": {"cell_A": [[6.62, 0.0, 0.0], [0.0, 11.466, 0.0], [0.0, 0.0, 51.2]], "symbols": "Se Mo Se Se Mo Se Se Mo Se Se Mo Se Se Mo Se Se Mo Se Se Mo Se Se Mo Se Se Mo Se Se Mo Se Se Mo Se Se Mo Se Se Mo Se Se Mo Se Se Mo Se Se Mo Se Se Mo Se Se Mo Se Se Mo Se Se Mo Se Se Mo Se Se Mo Se Se Mo Se Se Mo Se Se Mo Se Se Mo Se Se Mo Se Se Mo Se Se Mo Se Se Mo Se Se Mo Se Se Mo Se Zr Te Zr Te Zr Te Zr Te Zr Te Zr Te Zr Te Zr Te Zr Te Zr Te Zr Te Zr Te Zr Te Zr Te Zr Te Zr Te Zr Te Zr Te Zr Te Zr Te Zr Te", "substrate_atoms": 96, "positions_from_the_learned_potential_A": [[1.66, 0.96, 6.82], [0.0, 1.91, 8.47], [1.66, 0.95, 10.12], [6.62, 1.91, 13.41], [1.66, 0.96, 15.06], [6.62, 1.91, 16.72], [1.66, 0.96, 19.97], [6.62, 1.91, 21.63], [1.66, 0.96, 23.29], [0.01, 1.88, 26.57], [1.65, 0.97, 28.26], [6.61, 1.96, 29.92], [4.97, 0.96, 6.82], [3.31, 1.91, 8.47], [4.97, 0.95, 10.12], [3.31, 1.91, 13.41], [4.96, 0.96, 15.06], [3.31, 1.91, 16.72], [4.96, 0.96, 19.97], [3.31, 1.91, 21.63], [4.96, 0.96, 23.29], [3.32, 1.89, 26.59], [4.99, 0.96, 28.26], [3.37, 2.01, 29.84], [3.31, 3.82, 6.82], [1.66, 4.78, 8.47], [3.31, 3.82, 10.12], [1.66, 4.78, 13.41], [3.31, 3.82, 15.06], [1.66, 4.78, 16.72], [3.31, 3.82, 19.97], [1.66, 4.78, 21.63], [3.31, 3.82, 23.29], [1.64, 4.78, 26.52], [3.34, 3.87, 28.18], [1.61, 4.78, 29.73], [1.66, 6.69, 6.82], [0.0, 7.64, 8.47], [1.66, 6.69, 10.12], [6.62, 7.64, 13.41], [1.66, 6.69, 15.06], [6.62, 7.64, 16.72], [1.66, 6.69, 19.97], [6.62, 7.64, 21.63], [1.66, 6.69, 23.29], [0.01, 7.68, 26.52], [1.64, 6.69, 28.17], [6.61, 7.61, 29.88], [0.0, 3.82, 6.82], [4.97, 4.78, 8.47], [0.0, 3.82, 10.12], [4.96, 4.78, 13.41], [6.62, 3.82, 15.06], [4.96, 4.78, 16.72], [6.62, 3.82, 19.97], [4.96, 4.78, 21.63], [6.62, 3.82, 23.29], [4.97, 4.77, 26.48], [6.58, 3.82, 28.17], [4.99, 4.79, 29.9], [4.97, 6.69, 6.82], [3.31, 7.64, 8.47], [4.97, 6.69, 10.12], [3.31, 7.64, 13.41], [4.96, 6.69, 15.06], [3.31, 7.64, 16.72], [4.96, 6.69, 19.97], [3.31, 7.64, 21.63], [4.96, 6.69, 23.29], [3.33, 7.67, 26.55], [5.01, 6.66, 28.15], [3.37, 7.55, 29.8], [3.31, 9.55, 6.82], [1.66, 10.51, 8.47], [3.31, 9.55, 10.12], [1.66, 10.51, 13.41], [3.31, 9.56, 15.06], [1.66, 10.51, 16.72], [3.31, 9.56, 19.97], [1.66, 10.51, 21.63], [3.31, 9.56, 23.29], [1.65, 10.52, 26.62], [3.32, 9.55, 28.26], [1.64, 10.49, 29.86], [0.0, 9.55, 6.82], [4.97, 10.51, 8.47], [0.0, 9.55, 10.12], [4.96, 10.51, 13.41], [6.62, 9.56, 15.06], [4.96, 10.51, 16.72], [6.62, 9.56, 19.97], [4.96, 10.51, 21.63], [6.62, 9.56, 23.29], [4.96, 10.51, 26.6], [6.6, 9.54, 28.25], [4.96, 10.51, 29.99], [4.29, 6.56, 43.47], [2.33, 8.47, 44.38], [1.57, 6.56, 42.16], [5.94, 8.47, 42.12], [4.81, 6.56, 40.2], [2.62, 8.47, 40.22], [1.55, 6.56, 38.31], [5.97, 8.47, 38.31], [4.87, 6.54, 36.4], [2.67, 8.45, 36.45], [1.55, 6.55, 34.59], [5.9, 8.42, 34.44], [4.66, 6.65, 32.46], [2.44, 8.53, 32.65], [4.29, 10.38, 43.47], [2.33, 0.83, 44.38], [1.57, 10.38, 42.16], [5.94, 0.83, 42.12], [4.81, 10.38, 40.2], [2.62, 0.83, 40.22], [1.55, 10.38, 38.31], [5.97, 0.83, 38.31], [4.86, 10.37, 36.41], [2.67, 0.84, 36.45], [1.5, 10.37, 34.66], [5.92, 0.86, 34.48], [4.62, 10.4, 32.79], [2.43, 0.78, 32.68], [4.29, 2.74, 43.47], [2.33, 4.65, 44.38], [1.57, 2.74, 42.16], [5.94, 4.65, 42.12], [4.81, 2.74, 40.2], [2.62, 4.65, 40.22], [1.55, 2.74, 38.31], [5.97, 4.65, 38.31], [4.86, 2.76, 36.4], [2.67, 4.65, 36.45], [1.54, 2.76, 34.61], [5.9, 4.66, 34.35], [4.64, 2.63, 32.59], [2.6, 4.65, 32.69]], "relaxed_positions_A": [[1.66, 0.96, 6.82], [0.0, 1.91, 8.47], [1.66, 0.95, 10.12], [6.62, 1.91, 13.41], [1.66, 0.96, 15.06], [6.62, 1.91, 16.72], [1.66, 0.96, 19.97], [6.62, 1.91, 21.63], [1.66, 0.96, 23.29], [0.04, 1.87, 26.53], [1.66, 0.97, 28.25], [6.61, 1.94, 29.94], [4.97, 0.96, 6.82], [3.31, 1.91, 8.47], [4.97, 0.95, 10.12], [3.31, 1.91, 13.41], [4.96, 0.96, 15.06], [3.31, 1.91, 16.72], [4.96, 0.96, 19.97], [3.31, 1.91, 21.63], [4.96, 0.96, 23.29], [3.33, 1.89, 26.57], [5.03, 0.97, 28.22], [3.4, 1.99, 29.83], [3.31, 3.82, 6.82], [1.66, 4.78, 8.47], [3.31, 3.82, 10.12], [1.66, 4.78, 13.41], [3.31, 3.82, 15.06], [1.66, 4.78, 16.72], [3.31, 3.82, 19.97], [1.66, 4.78, 21.63], [3.31, 3.82, 23.29], [1.66, 4.78, 26.49], [3.34, 3.86, 28.15], [1.63, 4.78, 29.73], [1.66, 6.69, 6.82], [0.0, 7.64, 8.47], [1.66, 6.69, 10.12], [6.62, 7.64, 13.41], [1.66, 6.69, 15.06], [6.62, 7.64, 16.72], [1.66, 6.69, 19.97], [6.62, 7.64, 21.63], [1.66, 6.69, 23.29], [0.04, 7.69, 26.5], [1.66, 6.7, 28.15], [6.62, 7.61, 29.89], [0.0, 3.82, 6.82], [4.97, 4.78, 8.47], [0.0, 3.82, 10.12], [4.96, 4.78, 13.41], [6.62, 3.82, 15.06], [4.96, 4.78, 16.72], [6.62, 3.82, 19.97], [4.96, 4.78, 21.63], [6.62, 3.82, 23.29], [4.99, 4.77, 26.47], [6.61, 3.79, 28.15], [5.01, 4.79, 29.87], [4.97, 6.69, 6.82], [3.31, 7.64, 8.47], [4.97, 6.69, 10.12], [3.31, 7.64, 13.41], [4.96, 6.69, 15.06], [3.31, 7.64, 16.72], [4.96, 6.69, 19.97], [3.31, 7.64, 21.63], [4.96, 6.69, 23.29], [3.35, 7.67, 26.52], [5.04, 6.68, 28.13], [3.4, 7.56, 29.8], [3.31, 9.55, 6.82], [1.66, 10.51, 8.47], [3.31, 9.55, 10.12], [1.66, 10.51, 13.41], [3.31, 9.56, 15.06], [1.66, 10.51, 16.72], [3.31, 9.56, 19.97], [1.66, 10.51, 21.63], [3.31, 9.56, 23.29], [1.67, 10.52, 26.59], [3.34, 9.54, 28.23], [1.66, 10.49, 29.86], [0.0, 9.55, 6.82], [4.97, 10.51, 8.47], [0.0, 9.55, 10.12], [4.96, 10.51, 13.41], [6.62, 9.56, 15.06], [4.96, 10.51, 16.72], [6.62, 9.56, 19.97], [4.96, 10.51, 21.63], [6.62, 9.56, 23.29], [4.98, 10.51, 26.58], [6.62, 9.53, 28.23], [4.99, 10.51, 29.99], [4.21, 6.56, 43.49], [2.25, 8.46, 44.4], [1.49, 6.55, 42.17], [5.86, 8.47, 42.13], [4.73, 6.55, 40.22], [2.54, 8.46, 40.24], [1.47, 6.55, 38.33], [5.89, 8.47, 38.33], [4.82, 6.54, 36.39], [2.61, 8.44, 36.46], [1.5, 6.55, 34.55], [5.87, 8.44, 34.46], [4.67, 6.68, 32.48], [2.42, 8.53, 32.66], [4.21, 10.38, 43.49], [2.25, 0.82, 44.4], [1.49, 10.38, 42.17], [5.86, 0.82, 42.13], [4.73, 10.38, 40.22], [2.54, 0.82, 40.24], [1.47, 10.38, 38.33], [5.89, 0.82, 38.33], [4.79, 10.37, 36.42], [2.61, 0.84, 36.46], [1.46, 10.37, 34.65], [5.88, 0.83, 34.5], [4.6, 10.39, 32.75], [2.42, 0.77, 32.68], [4.21, 2.73, 43.49], [2.25, 4.64, 44.4], [1.49, 2.73, 42.17], [5.86, 4.64, 42.13], [4.73, 2.73, 40.22], [2.54, 4.64, 40.24], [1.47, 2.73, 38.33], [5.89, 4.64, 38.33], [4.81, 2.76, 36.39], [2.6, 4.65, 36.45], [1.49, 2.75, 34.57], [5.87, 4.66, 34.35], [4.66, 2.6, 32.6], [2.62, 4.63, 32.68]], "largest_force_eV_per_A": 0.053}, "run_times": ["structure search with the learned potential PET-MAD and D3 (138 atoms): 132 s on 16 vCPUs (AMD EPYC).", "r²SCAN+rVV10 potentials and edges of a bulk crystal in our DFT code (6 atoms): 5 s on 16 vCPUs (AMD EPYC).", "HSE06 band edges of a bulk crystal in our DFT code (6 atoms): 9 s on 16 vCPUs (AMD EPYC).", "r²SCAN+rVV10 relaxation of a slab in our DFT code, 3 runs (42 to 138 atoms): 53 to 429 s each on 16 vCPUs (AMD EPYC).", "r²SCAN+rVV10 single point of a slab in our DFT code (138 atoms): 429 s on 60 vCPUs (Intel Xeon).", "r²SCAN+rVV10 single point of a slab in our DFT code, 2 runs (42 to 96 atoms): 52 to 206 s each on 16 vCPUs (AMD EPYC)."]}